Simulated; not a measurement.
{"film": "amorphous In–Ga–Zn oxide (In:Ga:Zn = 1:3:6)", "defect": "one added F", "series": "Added F atoms in amorphous In–Ga–Zn oxide (In:Ga:Zn = 1:3:6), from site to site", "method": "Plane-wave PAW DFT in our DFT code, at the one k-point (¼, ¼, ¼) and at the film's own fixed lattice. r²SCAN found the structures, with the middle of a smooth cutoff at 330 eV in the searches and then at 540 eV. HSE06, DD-PBE0 and HISS are single points at those structures, at 510 eV. DD-PBE0 has 1/ε∞ = 0.288 of exact exchange, by the film's calculated ε∞, and HISS is a double range-separated hybrid. An even number of electrons was relaxed without spin, and then tested for a lower magnetic state in r²SCAN, but not in the hybrids. \"HSE06, relaxed\" is no single point, but has each structure converged again in HSE06. At each charge DFT relaxed starting structures about the site. Where a first round of those gave a form of the wanted sort, with an even number of electrons, a learned potential proposed more. The lowest form of that sort was taken, which needn't be the lowest in the cell. Where hops were searched, it then settled, step by step, into any lower minimum that it reaches with its charge kept, either over less than 0.2 eV or, if that minimum is no hop away, by a way no higher than its lowest hop. The film wasn't annealed about it. Only the ion F⁻ was searched, between the film's atoms or in the place of an O that it pushes out. The first starts lay within about 3.5 Å of the chosen O, and were followed wherever they relaxed to. A hop moves the defect by over 1.5 Å, or changes which anions are bonded to each other. It keeps its charge all the way, and in r²SCAN has a barrier back of at least 0.15 eV. Ways on which the charge leaves for a band weren't aimed at, and don't count. A move of under 2.5 Å counts only if the ion both loses a metal and gains one. Changing places with an O was hardly searched. A hop may only cross the void that it's in, and leaving that can take several times as much, so the lowest doesn't show how mobile it is. A hop's barrier is r²SCAN's highest saddle over the start, with no zero-point energy or correction for images. Where it has several, those within 0.1 eV of that one were tested too, and some lower ones, as where its prefactor is large. Its rate adds the waiting time over any of them that lengthens the wait by a quarter or more in some method. An untested one may still be the slowest. A rate is along that one way, and counts no time in any minimum but the start. A hop's end may fall further. A single hop may be undone, so these aren't the activation energies of diffusion. Climbing-image nudged elastic bands (NEBs) ran towards the likeliest neighbouring minima. A saddle was sought at each hump, and any that converged was relaxed down both sides, until saddles, or NEBs with no hump, joined the two ends, or a few rounds had run. The lowest hops found are given, with each sort of end in turn. Rates are from harmonic transition-state theory with quantum modes and no thermal expansion, times Skodje and Truhlar's tunnelling factor for a parabolic barrier. A prefactor is one saddle's rate divided by exp(−barrier/kT), so it includes the zero-point energy, which the barrier leaves out. Every method's rate has r²SCAN's prefactor, in which any other mode within 15 cm⁻¹ of zero counts as 15. The modes are the whole cell's, at the lower cutoff. Structures and charges are r²SCAN's. A way that was still unjoined after a few rounds of NEBs was dropped, unless those put it under every joined hop, in which case more were run. In, Ga and Zn count as bonded to O, F or N within 2.65, 2.35 and 2.5 Å, and to Cl within 0.35 more. Two anions are bonded within 2.1 Å, or 2.3 with Cl. A metal's count of O leaves out an added O₂. Its bond to O is broken or made if it passes that length by 0.15 Å on both sides.", "film's_making": "The film is modelled by 8 cubic, periodic and stoichiometric cells of 154 atoms, with no surface and no hydrogen of their own. A learned potential cooled each from a melt, at 10 K/ps from 1,900 to 700 K, at no pressure. r²SCAN relaxed the cells to zero pressure, though a cube keeps a shear stress of about 1 GPa, and aged them: it put a vacancy (neutral, and +2) or a proton at each O, or a hydride beside each metal atom, relaxed, undid that and relaxed again, and kept any form that was over 0.04 eV lower with no O–O or metal–metal bond. A wider search can still find lower ones. A sputtered or ALD film isn't made so, and its structure may differ.", "known_errors": "At 14 sites of seven such defects in two compositions, r²SCAN's search was repeated with about twice the starts and paths. Two, of F and Cl in an O's place, found lower starts and hadn't ended. Of the others' 14 lowest barriers, eight stayed within 0.05 eV, and six fell, by 3 to 23%, so a lower hop is often missed. Converged again in cells four times as large, in r²SCAN at the lower cutoff, 13 barriers moved by 0.06 eV (root mean square; 4% of their mean), and one of them by about 20%. Another, which moves 26 atoms, didn't converge there. At the same structures, 94 r²SCAN barriers, none of them O₂'s, differed in VASP by 0.05 eV (root mean square; 4% of their mean), and the oxide ion's by 9%. Against the RPA at the same structures, 131 barriers of F, Cl, N₂ and the oxide ion differed by 8% in r²SCAN, 4% in HSE06, 5% in DD-PBE0 and 14% in HISS (root mean squares, over their mean of 1.3 eV). These defects' prefactors weren't tested, and nor was the harmonic approximation.", "lab_check": "We know of no measured barrier or rate that is surely this defect's, so these values are unchecked.", "cell": {"atoms": "In7 Ga21 Zn42 O84", "side_Å": 12.53, "film's_density_g/cm³": 5.44}, "site": "cell 3, site 120, an O that was chosen at random, apart from its cell's others", "charges": [{"charge": "−1", "start": {"it_is": "a fluoride ion", "its_anions": [{"atom": "F", "its_metals_(and_how_many_O_each_has)": "Ga at 1.99 Å (4 O), Zn at 2.00 Å (4 O)", "Bader_charge_e": -0.8}]}, "search": "42 relaxations at neighbouring places, 25 NEBs and 25 saddles, some of which may be the same", "hops": [{"hop": "F moves to another place", "its_move_Å": 2.81, "its_metals": {"kept": "Zn", "lost": "Ga", "gained": "InGa"}, "saddles_on_the_way": 4, "film's_change": {"furthest_move": "F by 2.81 Å", "move_over_0.5_Å": "1 F and 2 Zn", "bonds_broken": "3 Zn–O", "bonds_made": "2 Zn–O"}, "saddle": {"its_unstable_mode_moves_most": "F", "its_anions": [{"atom": "F", "its_metals_(and_how_many_O_each_has)": "Zn at 1.99 Å (4 O), Ga at 2.16 Å (4 O)", "Bader_charge_e": -0.81}], "atoms_within_3.5_Å_of_the_moving_F_xyz": "F 0.00 0.00 0.00; Zn -1.25 1.30 -0.86; Ga -1.50 -1.50 0.41; O -0.29 -2.37 -0.71; Zn 1.61 0.99 -1.72; O 0.49 2.40 -1.07; O -2.66 -0.29 -0.46; O -1.40 -1.01 2.20; Zn 1.37 2.45 0.65; O -1.81 2.09 0.83; In -1.21 1.01 2.51; O 0.77 1.74 2.34; Zn 1.15 -2.77 0.64; O 2.23 -1.39 1.62; O 2.83 1.21 -0.32; Ga 3.38 -0.17 0.80", "imaginary_wavenumber_cm⁻¹": 65}, "end": {"it_is": "a fluoride ion", "its_anions": [{"atom": "F", "its_metals_(and_how_many_O_each_has)": "Zn at 2.02 Å (4 O), Ga at 2.04 Å (4 O), In at 2.53 Å (5 O)", "Bader_charge_e": -0.8}]}, "end_over_the_start_eV": {"r²SCAN": 0.08, "HSE06": 0.06, "DD-PBE0": 0.02, "HISS": -0.05, "HSE06, relaxed": 0.06}, "barrier_eV": {"r²SCAN": 0.23, "HSE06": 0.18, "DD-PBE0": 0.14, "HISS": 0.0, "HSE06, relaxed": 0.18}, "barrier's_range_across_methods": {"eV": 0.23, "percent_of_their_mean": 156}, "zero-point_change_eV": 0.05, "other_saddles_that_slow_it": [{"over_r²SCAN's_highest_eV": {"r²SCAN": -0.19, "HSE06": -0.14, "DD-PBE0": -0.1, "HISS": 0.01}, "imaginary_wavenumber_cm⁻¹": 50, "zero-point_change_eV": 0.0, "prefactor_THz": {"100 °C": 8.3, "250 °C": 8.8, "400 °C": 9.0}}], "rates": {"100 °C": {"prefactor_THz": 1.6, "log10_of_the_rate_per_second": {"r²SCAN": 9.1, "HSE06": 9.8, "DD-PBE0": 10.4, "HSE06, relaxed": 9.7}, "range_in_decades": 1.3}, "250 °C": {"prefactor_THz": 2.2, "log10_of_the_rate_per_second": {"r²SCAN": 10.1, "HSE06": 10.6, "DD-PBE0": 11.0, "HSE06, relaxed": 10.6}, "range_in_decades": 0.9}, "400 °C": {"prefactor_THz": 2.5, "log10_of_the_rate_per_second": {"r²SCAN": 10.7, "HSE06": 11.0, "DD-PBE0": 11.4, "HSE06, relaxed": 11.0}, "range_in_decades": 0.7}}, "notes": ["No rate is given where the highest saddle counted, with its zero-point energy, is under 2kT, or where it would pass kT/h, as the theory then fails.", "Its rates count the other saddle given too, while the barrier and the prefactor beside them are those of r²SCAN's highest alone. A height over it is from single points at both saddles, as the search left them, with spin tested only at a narrow gap. Relaxed HSE06 takes HSE06's."]}, {"hop": "F moves to another place", "its_move_Å": 3.36, "its_metals": {"kept": "none", "lost": "GaZn", "gained": "GaZn2"}, "saddles_on_the_way": 4, "film's_change": {"furthest_move": "F by 3.36 Å", "move_over_0.5_Å": "1 F, 5 Zn and 1 O", "bonds_broken": "4 Zn–O", "bonds_made": "3 Zn–O"}, "saddle": {"its_unstable_mode_moves_most": "F", "its_anions": [{"atom": "F", "its_metals_(and_how_many_O_each_has)": "Zn at 1.97 Å (3 O), Zn at 2.28 Å (4 O)", "Bader_charge_e": -0.82}], "atoms_within_3.5_Å_of_the_moving_F_xyz": "F 0.00 0.00 0.00; Zn 0.74 1.31 -1.27; Zn 0.13 -2.07 0.94; O -1.47 -2.02 -0.24; Ga 2.34 0.29 1.17; O 1.31 -0.98 2.08; O 1.97 1.78 0.11; O -0.55 2.65 -0.65; Zn -2.24 1.61 -0.47; Zn 0.41 2.84 1.03; Ga -2.73 -1.29 0.88; O 0.50 0.85 -3.05; O -0.22 2.09 2.71; O 1.24 -2.06 -2.49; O 1.34 -3.20 -0.10", "imaginary_wavenumber_cm⁻¹": 104}, "end": {"it_is": "a fluoride ion", "its_anions": [{"atom": "F", "its_metals_(and_how_many_O_each_has)": "Zn at 2.03 Å (3 O), Ga at 2.15 Å (4 O), Zn at 2.16 Å (4 O)", "Bader_charge_e": -0.81}]}, "end_over_the_start_eV": {"r²SCAN": 0.18, "HSE06": 0.14, "DD-PBE0": 0.1, "HISS": 0.01, "HSE06, relaxed": 0.14}, "barrier_eV": {"r²SCAN": 0.49, "HSE06": 0.42, "DD-PBE0": 0.38, "HISS": 0.24, "HSE06, relaxed": 0.43}, "barrier's_range_across_methods": {"eV": 0.25, "percent_of_their_mean": 63}, "zero-point_change_eV": 0.05, "rates": {"100 °C": {"prefactor_THz": 5.1, "log10_of_the_rate_per_second": {"r²SCAN": 6.1, "HSE06": 7.0, "DD-PBE0": 7.6, "HISS": 9.4, "HSE06, relaxed": 6.9}, "range_in_decades": 3.3}, "250 °C": {"prefactor_THz": 7.2, "log10_of_the_rate_per_second": {"r²SCAN": 8.1, "HSE06": 8.8, "DD-PBE0": 9.2, "HISS": 10.5, "HSE06, relaxed": 8.7}, "range_in_decades": 2.4}, "400 °C": {"prefactor_THz": 8.3, "log10_of_the_rate_per_second": {"r²SCAN": 9.2, "HSE06": 9.8, "DD-PBE0": 10.1, "HISS": 11.1, "HSE06, relaxed": 9.7}, "range_in_decades": 1.8}}}], "barriers_of_the_other_hops_that_were_found,_in_r²SCAN_at_the_lower_cutoff_eV": [1.25, 1.39, 2.02, 2.08, 2.12], "notes": ["It also shifts to and from a neighbouring place, over less than 0.2 eV and with too low a barrier back to count as a hop."]}], "note_on_the_runs": "A run of rough relaxations has up to four, with the time of all and the steps of the longest.", "run_times": ["rough r²SCAN relaxations of a search, in our DFT code, 12 runs (155 atoms): 100 to 1,739 s each on 4 vCPUs (AMD EPYC, AMD EPYC 9755, Intel Xeon).", "rough r²SCAN bands, with their saddles and descents, in our DFT code, 25 runs (155 atoms): 138 to 8,297 s each on 4 vCPUs (AMD EPYC, AMD EPYC 9755, Intel Xeon).", "r²SCAN saddle search and single point, in our DFT code, 2 runs (155 atoms): 189 to 324 s each on 8 vCPUs (AMD EPYC, AMD EPYC 9755).", "single points in HSE06, DD-PBE0, HISS, with the search for lower states, in our DFT code, 4 runs (155 atoms): 37 to 44 s each on one H100.", "HSE06 saddle search and single point, in our DFT code, 2 runs (155 atoms): 23 to 41 s each on one H100.", "r²SCAN relaxation and single point, in our DFT code, 2 runs (155 atoms): 190 to 206 s each on 8 vCPUs (AMD EPYC 9755).", "HSE06 relaxation and single point, in our DFT code, 2 runs (155 atoms): 24 to 26 s each on one H100.", "the whole cell's rough r²SCAN force constants, by finite differences, in our DFT code, 6 runs (155 atoms): 168 to 225 s each on one H100.", "single points in r²SCAN, HSE06, DD-PBE0, HISS, with the search for lower states, in our DFT code, 4 runs (155 atoms): 40 to 57 s each on one H100."]}